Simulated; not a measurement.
{"formula": "Hf4Ru3Rh", "space_group": "I4/mmm", "property": "plasma frequency and Fermi velocity", "method": {"name": "r²SCAN", "program": "The DFT code and BoltzTraP2 26.3.1", "known_error": "In our tests on 28 metals, its plasma frequencies missed the measured ones by 13% in the median and were mostly too high, most of all in the magnets Fe and FeSn, at 1.7 and 2.6 times the measured."}, "notes": ["BoltzTraP2 interpolated the bands from 851 irreducible k-points. The sums over the Fermi surface are at 300 K, without spin–orbit coupling. The plasma frequency is Drude's, unscreened. All electrons are taken to have one mean free path λ, which isn't calculated. Correlations that make electrons heavier are left out."], "structure": {"cell": {"a": 4.581, "c": 12.91}, "sites": [["Hf", "8g", 0, 0.5, 0.1254], ["Ru", "2a", 0, 0, 0], ["Ru", "4e", 0, 0, 0.2502], ["Rh", "2b", 0, 0, 0.5]], "relaxed_in": "r²SCAN", "starting_structure": "a guess, made by putting other elements into another crystal's structure, and relaxing or resizing it with learned potentials"}, "values": {"plasma_frequency_eV": 4.06, "rms_fermi_velocity_1e5_m_per_s": 4.88, "resistivity_times_mean_free_path_1e-16_ohm_m2": 15.7, "lowest_plasma_frequency_eV": 3.61, "highest_plasma_frequency_eV": 4.27, "resistivity_times_mean_free_path_along_best_axis_1e-16_ohm_m2": 13.9, "resistivity_times_mean_free_path_along_worst_axis_1e-16_ohm_m2": 20.9}, "ground_state": {"method": "r²SCAN", "program": "dft", "energy_above_hull_meV_per_atom": 27, "magnetic_order": "none"}, "notes_on_the_results": {"notes": ["The plasma frequency is 4.27 eV in the ab plane and 3.61 along c, with a root mean square of 4.06. On their own k-mesh, these sums have 0.45 states per eV and atom at the Fermi level.", "The resistivity times λ is 13.9 × 10⁻¹⁶ Ω m² in the ab plane and 20.9 along c, with a harmonic mean of 15.7."]}, "run_times": {"this_property": ["r²SCAN single point with band energies, 2 runs (8 atoms, 400 k-points): 16 s (bands at 65 k-points) and 24 s (bands at 153 k-points) on 4 vCPUs (AMD EPYC).", "r²SCAN single point with band energies, 5 runs (8 atoms, 400 k-points): from 13 s (bands at 338 k-points) to 25 s (bands at 851 k-points) on 16 vCPUs (AMD EPYC), summing to 85 s.", "BoltzTraP2, band interpolation and Boltzmann transport, 4 runs (8 atoms, 6 bands): from 5 s (65 irreducible k-points) to 12 s (851 irreducible k-points) on 4 vCPUs (AMD EPYC), summing to 30 s.", "Together these used 27 vCPU-minutes."]}}